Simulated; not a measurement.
{"formula": "CoTaTe4", "space_group": "Pmn2_1", "property": "orbital make-up of the electronic states", "method": {"name": "r²SCAN+rVV10, with Löwdin's projections of the states", "program": "our DFT code", "known_error": "In our tests on 61 crystals, our DFT code and VASP agreed within 0.05 eV on a centre and 1 point on a share nine times in ten, but another choice of orbitals often changes a share by 10 to 60% of itself, and typically moves a centre by 0.1 eV, or by 0.3 for an early metal's d and 0.7 for a metal's p."}, "notes": ["Our DFT code projects the states on free atoms' orbitals, made orthogonal by Löwdin's method, and our own script averages over energy, so counts and shares are approximate.", "A shell's centre is the mean energy of the middle 80% of its filled states, over all its element's atoms, and its marks are the means around their 10% and 90% points. Its count includes its share of the bonds, so a formally empty shell has one too.", "Energies are from the Fermi level, and states are counted down to −12 eV, or −17 for Ta 5d, Te 5s and Te 5p. A shell may have gaps between its marks, so its centre is a mean and needn't be a level. Weight in a distant band can pull a mark far out, and the centre too.", "Densities of states are of both spins, and are converged to about 5%, except beside narrow peaks and in dips. Those at the Fermi level are averaged over about 0.1 eV, so beside a steep edge they take in its tail.", "The rest of the states lies in shells that aren't named, such as most elements' outer s, or in no orbital, as between the atoms. Most metals' empty p shells aren't projected on, so their neighbours' counts and shares take in part of that weight.", "These states are calculated without spin–orbit coupling, which would split Ta 5d and Te 5p."], "structure": {"cell": {"a": 3.69, "b": 12.499, "c": 13.281}, "sites": [["Co", "2a", 0, 0.0358, 0], ["Co", "2a", 0, 0.2447, 0.4902], ["Ta", "2a", 0, 0.5589, 1.0004], ["Ta", "2a", 0, 0.7641, 0.4925], ["Te", "2a", 0, 0.0601, 0.4036], ["Te", "2a", 0, 0.1711, 0.852], ["Te", "2a", 0, 0.3561, 0.1093], ["Te", "2a", 0, 0.3785, 0.6409], ["Te", "2a", 0, 0.5616, 0.3857], ["Te", "2a", 0, 0.7056, 0.858], ["Te", "2a", 0, 0.8515, 0.0859], ["Te", "2a", 0, 0.9141, 0.6323]], "relaxed_in": "r²SCAN+rVV10", "starting_structure": "a guess, made by putting other elements into another crystal's structure, and relaxing or resizing it with learned potentials"}, "values": {"filled_shells": {"Co 3d": {"electrons_per_atom": 8.0, "centre_eV": -2.14, "lower_mark_eV": -3.9, "upper_mark_eV": -1.2}, "Ta 5d": {"electrons_per_atom": 4.1, "centre_eV": -2.98, "lower_mark_eV": null, "upper_mark_eV": -0.9}, "Te 5s": {"electrons_per_atom": 1.8, "centre_eV": -11.73, "lower_mark_eV": -13.1, "upper_mark_eV": -7.6}, "Te 5p": {"electrons_per_atom": 4.2, "centre_eV": -3.49, "lower_mark_eV": -5.8, "upper_mark_eV": -1.2}}, "states_at_the_fermi_level_per_eV_per_atom": 0.14, "mean_states_per_eV_per_atom_in_ranges_from_the_fermi_level": {"−1.5 to 0 eV": 0.59, "−0.3 to 0 eV": 0.19, "0 to 0.3 eV": 0.17, "0 to 1.5 eV": 0.66}, "shares_at_the_fermi_level_percent": {"Te 5p": 48, "Ta 5d": 39, "Co 3d": 7, "Te 5s": 1, "the rest": 4}, "states_at_the_fermi_level_per_eV_per_atom_of_its_element": {"Co 3d": 0.059, "Ta 5d": 0.33, "Te 5s": 0.003, "Te 5p": 0.1}}, "ground_state": {"method": "r²SCAN+rVV10", "program": "our DFT code", "energy_above_hull_meV_per_atom": 9, "magnetic_order": "none"}, "notes_on_the_results": {"notes": ["Part of Ta 5d lies far down, among the s bands, which pull its lower mark down to −7.8 eV, so that isn't given as a value.", "Within 1.5 eV of the Fermi level the density of states, per eV and atom and averaged over about 0.1 eV, is highest (1.62) at the lower end of that range. Within 1.5 eV of the Fermi level it is lowest (0.14) at the Fermi level."]}, "run_times": {"this_property": ["Our DFT code, r²SCAN+rVV10 single point with density of states (24 atoms, 90 k-points, 540-point k-mesh for the density of states): 4.7 min on 16 vCPUs (AMD EPYC)."]}}